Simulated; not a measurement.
{"material": "P6₃22 BaAl₂O₄(0001) on P-6m2 InSe(0001)", "family": "junctions of semiconductors and insulators", "design": {"substrate": "InSe P-6m2", "film": "BaAl2O4", "fit": 1}, "method": "One abrupt interface between two stoichiometric slabs in vacuum, at 0 K, with the film strained to the substrate. Indices are on the axes of each space group's standard setting. Each crystal was relaxed beforehand in r²SCAN+rVV10 in VASP. The learned potential PET-MAD ranked its faces and endings, and with D3 chose the arrangement, and but for magnetic metals and some other magnets set the film's thinning and inner displacements and each slab's far face, which DFT holds as they are. r²SCAN+rVV10 in our DFT code (PAW, 480 eV, dipole correction) relaxed up to 6 Å on each side of the interface, and the same atoms of each slab alone, for up to three pairs of endings. The values are those of the pair with the highest work of separation less the cost of its two cuts, which is the potential's less what the bare slabs gain in DFT. Band edges are those of the unstrained bulk crystals in HSE06, plus any spin–orbit shift from r²SCAN in VASP, lined up by the atoms' potentials in each slab's middle, and followed to the interface along any field there.", "check_against_measurements": {"summary": "The valence offsets were compared with published measurements on 103 pairs, whatever face was measured, and the conduction offsets on 40, many of them derived from measured gaps. They were 0.91 and 0.93 eV off (root mean square). Half of the valence offsets were within 0.38 eV, but 19 missed by over 1 eV, and the worst by 3.9 eV. Sorted afterwards, those with a face that is said to be made neutral by a partly filled plane, or with a warning of a field, did no better than predicting no change, and those with a gap of over 6 eV were about 1.2 eV off. The work and the dipole are unchecked. About a fifth of the library was added after this comparison: most of its magnets, ordered alloys and semimetals, every crystal of over 24 atoms, and those with Pr, Nd or a noble gas.", "properties": {"valence offset": {"bar": "missed, with a mean error in a change of 0.92 eV, against a bar of 0.35 and 1.76 for predicting no change", "least_change_taken_as_resolved": "0.95 eV"}, "conduction offset": {"bar": "missed, with a mean error in a change of 0.70 eV, against a bar of 0.35 and 1.42 for predicting no change", "least_change_taken_as_resolved": "0.95 eV"}}}, "warnings": ["Nothing tests how far the two crystals would react in time, or whether this interface could be grown. Other faces, endings or oxygen contents can give very different values."], "substrate": {"formula": "InSe", "space_group": "P-6m2", "lattice_lengths_A": [4.026, 4.026, 16.891], "face": "(0001)", "cells_in_the_ending": 1, "outer_planes_before_relaxing": "Se, In at 1.3 Å", "on_the_relaxed_bare_face": "each element's outermost atom lies at a depth of 0.0 Å for Se and 1.3 Å for In", "hse06_gap_eV": 1.1, "r2scan_rvv10_gap_without_spin_orbit_coupling_eV": 0.79, "spin_orbit_coupling_included": true, "bare_ionisation_energy_eV": 5.66, "bare_electron_affinity_eV": 4.56}, "film": {"formula": "BaAl2O4", "space_group": "P6_322", "lattice_lengths_A": [5.183, 5.183, 8.867], "face": "(0001)", "cells_in_the_ending": 1, "outer_planes_before_relaxing": "Al, O₃ at 0.5 Å, Al at 1.0 Å, BaO at 2.7 Å", "on_the_relaxed_bare_face": "each element's outermost atom lies at a depth of 0.0 Å for Al, 0.2 Å for O and 2.3 Å for Ba", "note": "The lattice lengths are the unstrained crystal's, and the bare levels the strained film's.", "hse06_gap_eV": 5.63, "r2scan_rvv10_gap_without_spin_orbit_coupling_eV": 4.43, "spin_orbit_coupling_included": true, "bare_ionisation_energy_eV": 7.28, "bare_electron_affinity_eV": 1.65}, "fit": "4 cells of BaAl₂O₄(0001) on 7 of InSe(0001), with [11-20] along [5-4-10], in 98.3 Å² and 252 atoms; the film is strained by +2.8% and +2.8% in the plane and −1.2% along its normal", "values": {"valence_offset_eV": -1.18, "conduction_offset_eV": 3.36, "work_of_separation_J_per_m2": 0.32, "shortest_distance_across_A": 2.89, "interface_dipole_eV": 0.45, "alignment": "straddling (type I), with the lower conduction edge in InSe and the higher valence edge in InSe"}, "standard_errors": {"work_of_separation_J_per_m2": 0.02, "valence_offset_eV": 0.03, "conduction_offset_eV": 0.03, "interface_dipole_eV": 0.5, "shortest_distance_across_A": 0.19}, "definitions": {"valence_offset_eV": "The film's valence edge less the substrate's.", "conduction_offset_eV": "The film's conduction edge less the substrate's.", "work_of_separation_J_per_m2": "The energy to part the interface into two relaxed slabs, with the film still strained.", "shortest_distance_across_A": "The shortest distance between an atom of the substrate and one of the film.", "interface_dipole_eV": "How far joining raises the film's levels against the substrate's, from where a common vacuum level puts them.", "standard_errors": "Rough allowances for tied endings, a field in a slab, charge in r²SCAN's bands or a semimetal's gap on the k-mesh. They aren't statistical, and leave out the method's own error."}, "search": ["the learned potential PET-MAD, with D3's dispersion, relaxed 64 placings of 2 pairs of endings, and has a work of separation of 0.39 J/m² for this one", "InSe ends, before relaxing and in one cell of its face, in Se, In at 1.3 Å", "BaAl₂O₄ ends, before relaxing and in one cell of its face, in Al, O₃ at 0.5 Å, Al at 1.0 Å, BaO at 2.7 Å", "BaAl₂O₄ is chiral, and the search may have laid it in either hand"], "other_endings": ["in the same DFT with BaAl₂O₄ ending in BaO, Al at 1.7 Å, O₃ at 2.2 Å, Al at 2.7 Å, which ranks 0.01 J/m² behind: valence offset −1.12 eV, conduction offset +3.42 eV, dipole −0.56 eV and work of separation 0.27 J/m², with a bare ionisation energy of 6.22 eV for BaAl₂O₄ and O–Se nearest across (its joined cell's furthest atom, of O, moved 0.66 Å)", "another pair of endings ties with the first, in this ranking or in the potential's alone, so its values could have come first"], "bonding": "shortest distance across 2.89 Å (Al–Se, the film's atom first); contacts within 1.17 times their covalent radii and 0.7 Å of both atoms' shortest: none", "structure": {"cell_A": [[-2.013, 10.46, 0.0], [-8.052, -6.973, 0.0], [0.0, 0.0, 67.2]], "symbols": "Se In In Se Se In In Se Se In In Se Se In In Se Se In In Se Se In In Se Se In In Se Se In In Se Se In In Se Se In In Se Se In In Se Se In In Se Se In In Se Se In In Se Se In In Se Se In In Se Se In In Se Se In In Se Se In In Se Se In In Se Se In In Se Se In In Se Se In In Se Se In In Se Se In In Se Se In In Se Se In In Se Se In In Se Ba O Al O O O Al Ba O Al O O O Al Ba O Al O O O Al Ba O Al O O O Al Ba O Al O O O Al Ba O Al O O O Al Ba O Al O O O Al Ba O Al O O O Al Ba O Al O O O Al Ba O Al O O O Al Ba O Al O O O Al Ba O Al O O O Al Ba O Al O O O Al Ba O Al O O O Al Ba O Al O O O Al Ba O Al O O O Al Ba O Al O O O Al Ba O Al O O O Al Ba O Al O O O Al Ba O Al O O O Al", "substrate_atoms": 112, "positions_from_the_learned_potential_A": [[-6.03, -3.48, 6.89], [-6.03, -1.16, 8.16], [-6.04, -1.16, 10.95], [-6.04, -3.49, 12.22], [-4.03, -2.32, 15.34], [-6.04, -3.49, 16.61], [-6.04, -3.49, 19.4], [-4.03, -2.32, 20.67], [-6.04, -3.49, 23.79], [-6.04, -1.16, 25.06], [-6.04, -1.16, 27.84], [-6.04, -3.49, 29.11], [-4.03, -2.32, 32.23], [-6.04, -3.49, 33.51], [-5.97, -3.52, 36.33], [-3.98, -2.35, 37.57], [-8.05, 0.01, 6.89], [-8.05, 2.33, 8.16], [-8.05, 2.32, 10.95], [-8.05, -0.0, 12.22], [-6.04, 1.16, 15.34], [-8.05, -0.0, 16.61], [-8.05, -0.0, 19.4], [-6.04, 1.16, 20.67], [-8.05, -0.0, 23.79], [-8.05, 2.32, 25.06], [-8.05, 2.32, 27.84], [-8.05, -0.0, 29.11], [-6.04, 1.16, 32.23], [-8.05, 0.0, 33.49], [-8.06, 0.04, 36.28], [-6.04, 1.15, 37.54], [-4.02, 0.01, 6.89], [-4.02, 2.33, 8.16], [-4.03, 2.32, 10.95], [-4.03, -0.0, 12.22], [-2.01, 1.16, 15.34], [-4.03, -0.0, 16.61], [-4.03, -0.0, 19.4], [-2.01, 1.16, 20.67], [-4.03, -0.0, 23.79], [-4.03, 2.32, 25.06], [-4.03, 2.32, 27.84], [-4.03, -0.0, 29.11], [-2.01, 1.16, 32.23], [-4.03, -0.0, 33.49], [-4.07, -0.05, 36.28], [-2.1, 1.19, 37.54], [-6.03, 3.49, 6.89], [-6.03, 5.82, 8.16], [-6.04, 5.81, 10.95], [-6.04, 3.49, 12.22], [-4.03, 4.65, 15.34], [-6.04, 3.49, 16.61], [-6.04, 3.49, 19.4], [-4.03, 4.65, 20.67], [-6.04, 3.49, 23.79], [-6.04, 5.81, 25.06], [-6.04, 5.81, 27.84], [-6.04, 3.49, 29.11], [-4.03, 4.65, 32.23], [-6.04, 3.49, 33.49], [-5.99, 3.46, 36.28], [-4.05, 4.7, 37.57], [-8.05, -6.97, 6.89], [-8.05, -4.64, 8.16], [-8.05, -4.65, 10.95], [0.0, 0.0, 12.22], [-8.05, 4.65, 15.34], [0.0, 0.0, 16.61], [0.0, 0.0, 19.4], [-8.05, 4.65, 20.67], [0.0, 0.0, 23.79], [-8.05, -4.65, 25.06], [-8.05, -4.65, 27.84], [0.0, 0.0, 29.11], [-8.05, 4.65, 32.23], [-0.01, 0.0, 33.51], [-2.06, 10.4, 36.33], [-8.06, 4.54, 37.55], [-2.01, 3.49, 6.89], [-2.01, 5.82, 8.16], [-2.01, 5.81, 10.95], [-2.01, 3.49, 12.22], [-8.05, -2.32, 15.34], [-2.01, 3.49, 16.61], [-2.01, 3.49, 19.4], [-8.05, -2.32, 20.67], [-2.01, 3.49, 23.79], [-2.01, 5.81, 25.06], [-2.01, 5.81, 27.84], [-2.01, 3.49, 29.11], [-8.05, -2.32, 32.23], [-2.01, 3.49, 33.51], [-2.04, 3.54, 36.33], [-7.97, -2.29, 37.55], [-4.02, 6.98, 6.89], [-2.01, -1.16, 8.16], [-2.01, -1.16, 10.95], [-4.03, 6.97, 12.22], [-2.01, 8.14, 15.34], [-4.03, 6.97, 16.61], [-4.03, 6.97, 19.4], [-2.01, 8.14, 20.67], [-4.03, 6.97, 23.79], [-2.01, -1.16, 25.06], [-2.01, -1.16, 27.84], [-4.03, 6.97, 29.11], [-2.01, 8.14, 32.23], [-4.03, 6.97, 33.47], [-4.03, 6.96, 36.22], [-2.05, 8.08, 37.57], [-4.06, -1.19, 60.0], [-5.05, -4.12, 60.31], [-5.07, -4.11, 58.58], [-7.28, -0.08, 58.01], [-5.51, -2.46, 58.02], [-8.46, -2.8, 58.0], [-7.08, -1.78, 57.55], [-4.06, -1.2, 55.81], [-7.07, -1.78, 55.81], [-7.07, -1.79, 54.08], [-8.72, -1.35, 53.62], [-5.87, -0.58, 53.62], [-6.63, -3.43, 53.62], [-5.06, -4.11, 53.16], [-4.06, -1.2, 51.43], [-5.06, -4.11, 51.43], [-5.06, -4.11, 49.7], [-7.27, -0.09, 49.24], [-5.51, -2.46, 49.24], [-8.45, -2.8, 49.24], [-7.07, -1.78, 48.78], [-4.05, -1.2, 47.05], [-7.07, -1.78, 47.05], [-7.07, -1.79, 45.32], [-8.72, -1.35, 44.86], [-5.87, -0.58, 44.86], [-6.63, -3.43, 44.86], [-5.05, -4.1, 44.4], [-4.06, -1.19, 42.59], [-4.99, -3.95, 42.68], [-5.06, -4.06, 40.95], [-7.23, -0.11, 40.45], [-5.58, -2.49, 40.41], [-8.43, -2.73, 40.74], [-7.11, -1.79, 40.21], [-9.1, 0.55, 60.0], [-2.04, 4.59, 60.31], [-2.05, 4.61, 58.58], [-2.25, -1.82, 58.01], [-2.49, 6.26, 58.02], [-5.44, 5.92, 58.0], [-4.06, 6.94, 57.55], [-9.09, 0.54, 55.81], [-4.05, 6.93, 55.81], [-4.05, 6.93, 54.08], [-3.69, -3.09, 53.62], [-2.85, 8.14, 53.62], [-3.61, 5.29, 53.62], [-2.04, 4.61, 53.16], [-9.09, 0.54, 51.43], [-2.04, 4.61, 51.43], [-2.04, 4.61, 49.7], [-2.24, -1.83, 49.24], [-2.49, 6.26, 49.24], [-5.43, 5.92, 49.24], [-4.06, 6.93, 48.78], [-9.09, 0.54, 47.05], [-4.05, 6.93, 47.05], [-4.05, 6.93, 45.32], [-3.69, -3.09, 44.86], [-2.85, 8.14, 44.86], [-3.61, 5.29, 44.86], [-2.06, 4.61, 44.4], [-9.07, 0.57, 42.59], [-2.22, 4.56, 42.68], [-2.07, 4.6, 40.96], [-2.18, -1.84, 40.48], [-2.53, 6.23, 40.52], [-5.44, 5.99, 40.49], [-4.05, 6.94, 40.26], [-8.09, -4.68, 60.0], [-1.03, -0.64, 60.31], [-1.04, -0.62, 58.58], [-3.25, 3.41, 58.01], [-1.49, 1.03, 58.02], [-4.43, 0.69, 58.0], [-3.05, 1.71, 57.55], [-8.08, -4.69, 55.81], [-3.04, 1.7, 55.81], [-3.05, 1.7, 54.08], [-4.7, 2.14, 53.62], [-1.84, 2.91, 53.62], [-2.6, 0.06, 53.62], [-1.03, -0.62, 53.16], [-8.08, -4.69, 51.43], [-1.03, -0.62, 51.43], [-1.04, -0.62, 49.7], [-3.24, 3.4, 49.24], [-1.48, 1.03, 49.24], [-4.42, 0.69, 49.24], [-3.05, 1.7, 48.78], [-8.08, -4.69, 47.05], [-3.05, 1.7, 47.05], [-3.05, 1.7, 45.32], [-4.7, 2.14, 44.86], [-1.84, 2.91, 44.86], [-2.6, 0.06, 44.86], [-1.03, -0.63, 44.4], [-8.08, -4.68, 42.65], [-0.94, -0.76, 42.68], [-1.0, -0.63, 40.95], [-3.16, 3.37, 40.38], [-1.53, 1.02, 40.73], [-4.4, 0.76, 40.48], [-3.0, 1.69, 40.21], [-5.07, 4.04, 60.0], [-6.06, 1.11, 60.31], [-6.07, 1.12, 58.58], [-6.27, -5.31, 58.01], [-6.52, 2.77, 58.02], [-9.46, 2.43, 58.0], [-8.09, 3.45, 57.55], [-5.06, 4.03, 55.81], [-8.07, 3.45, 55.81], [-8.08, 3.44, 54.08], [-7.72, -6.58, 53.62], [-6.88, 4.65, 53.62], [-7.63, 1.8, 53.62], [-6.07, 1.12, 53.16], [-5.06, 4.03, 51.43], [-6.07, 1.12, 51.43], [-6.07, 1.12, 49.7], [-6.26, -5.32, 49.24], [-6.52, 2.77, 49.24], [-9.45, 2.43, 49.24], [-8.08, 3.45, 48.78], [-5.06, 4.03, 47.05], [-8.08, 3.45, 47.05], [-8.08, 3.44, 45.32], [-7.72, -6.58, 44.86], [-6.88, 4.65, 44.86], [-7.63, 1.8, 44.86], [-6.07, 1.12, 44.38], [-5.05, 4.03, 42.59], [-6.07, 1.11, 42.64], [-6.06, 1.13, 40.88], [-6.23, -5.33, 40.72], [-6.56, 2.77, 40.49], [-9.44, 2.53, 40.41], [-8.07, 3.51, 40.22]], "relaxed_positions_A": [[-6.03, -3.48, 6.89], [-6.03, -1.16, 8.16], [-6.04, -1.16, 10.95], [-6.04, -3.49, 12.22], [-4.03, -2.32, 15.34], [-6.04, -3.49, 16.61], [-6.04, -3.49, 19.4], [-4.03, -2.32, 20.67], [-6.04, -3.49, 23.79], [-6.04, -1.16, 25.06], [-6.04, -1.16, 27.84], [-6.04, -3.49, 29.11], [-4.03, -2.32, 32.23], [-6.04, -3.49, 33.51], [-5.97, -3.5, 36.31], [-3.99, -2.33, 37.58], [-8.05, 0.01, 6.89], [-8.05, 2.33, 8.16], [-8.05, 2.32, 10.95], [-8.05, 0.0, 12.22], [-6.04, 1.16, 15.34], [-8.05, 0.0, 16.61], [-8.05, 0.0, 19.4], [-6.04, 1.16, 20.67], [-8.05, 0.0, 23.79], [-8.05, 2.32, 25.06], [-8.05, 2.32, 27.84], [-8.05, 0.0, 29.11], [-6.04, 1.16, 32.23], [-8.05, 0.0, 33.49], [-8.06, 0.05, 36.27], [-6.04, 1.16, 37.52], [-4.02, 0.01, 6.89], [-4.02, 2.33, 8.16], [-4.03, 2.32, 10.95], [-4.03, 0.0, 12.22], [-2.01, 1.16, 15.34], [-4.03, 0.0, 16.61], [-4.03, 0.0, 19.4], [-2.01, 1.16, 20.67], [-4.03, 0.0, 23.79], [-4.03, 2.32, 25.06], [-4.03, 2.32, 27.84], [-4.03, 0.0, 29.11], [-2.01, 1.16, 32.23], [-4.03, -0.0, 33.49], [-4.07, -0.04, 36.27], [-2.08, 1.19, 37.53], [-6.03, 3.49, 6.89], [-6.03, 5.82, 8.16], [-6.04, 5.81, 10.95], [-6.04, 3.49, 12.22], [-4.03, 4.65, 15.34], [-6.04, 3.49, 16.61], [-6.04, 3.49, 19.4], [-4.03, 4.65, 20.67], [-6.04, 3.49, 23.79], [-6.04, 5.81, 25.06], [-6.04, 5.81, 27.84], [-6.04, 3.49, 29.11], [-4.03, 4.65, 32.23], [-6.04, 3.49, 33.49], [-6.0, 3.47, 36.27], [-4.05, 4.69, 37.57], [-8.05, -6.97, 6.89], [-8.05, -4.64, 8.16], [-8.05, -4.65, 10.95], [0.0, 0.0, 12.22], [-8.05, 4.65, 15.34], [0.0, 0.0, 16.61], [0.0, 0.0, 19.4], [-8.05, 4.65, 20.67], [0.0, 0.0, 23.79], [-8.05, -4.65, 25.06], [-8.05, -4.65, 27.84], [0.0, 0.0, 29.11], [-8.05, 4.65, 32.23], [-0.01, 0.0, 33.5], [-2.05, 10.4, 36.31], [-8.05, 4.57, 37.53], [-2.01, 3.49, 6.89], [-2.01, 5.82, 8.16], [-2.01, 5.81, 10.95], [-2.01, 3.49, 12.22], [-8.05, -2.32, 15.34], [-2.01, 3.49, 16.61], [-2.01, 3.49, 19.4], [-8.05, -2.32, 20.67], [-2.01, 3.49, 23.79], [-2.01, 5.81, 25.06], [-2.01, 5.81, 27.84], [-2.01, 3.49, 29.11], [-8.05, -2.32, 32.23], [-2.01, 3.49, 33.51], [-2.05, 3.54, 36.31], [-7.99, -2.29, 37.53], [-4.02, 6.98, 6.89], [-2.01, -1.16, 8.16], [-2.01, -1.16, 10.95], [-4.03, 6.97, 12.22], [-2.01, 8.14, 15.34], [-4.03, 6.97, 16.61], [-4.03, 6.97, 19.4], [-2.01, 8.14, 20.67], [-4.03, 6.97, 23.79], [-2.01, -1.16, 25.06], [-2.01, -1.16, 27.84], [-4.03, 6.97, 29.11], [-2.01, 8.14, 32.23], [-4.03, 6.97, 33.48], [-4.03, 6.97, 36.23], [-2.04, 8.09, 37.58], [-4.06, -1.19, 59.99], [-5.05, -4.12, 60.3], [-5.07, -4.1, 58.57], [-7.28, -0.08, 58.0], [-5.51, -2.46, 58.01], [-8.46, -2.79, 57.99], [-7.08, -1.78, 57.54], [-4.06, -1.2, 55.79], [-7.06, -1.78, 55.8], [-7.07, -1.78, 54.07], [-8.72, -1.35, 53.61], [-5.87, -0.57, 53.61], [-6.62, -3.43, 53.61], [-5.06, -4.11, 53.15], [-4.05, -1.2, 51.42], [-5.06, -4.1, 51.42], [-5.06, -4.1, 49.69], [-7.27, -0.08, 49.23], [-5.51, -2.46, 49.23], [-8.44, -2.8, 49.23], [-7.07, -1.78, 48.77], [-4.05, -1.2, 47.04], [-7.07, -1.78, 47.04], [-7.07, -1.78, 45.31], [-8.72, -1.35, 44.85], [-5.87, -0.57, 44.85], [-6.62, -3.43, 44.85], [-5.05, -4.09, 44.39], [-4.06, -1.2, 42.63], [-4.99, -3.94, 42.67], [-5.06, -4.06, 40.94], [-7.22, -0.1, 40.45], [-5.57, -2.49, 40.39], [-8.43, -2.73, 40.72], [-7.11, -1.78, 40.24], [-9.09, 0.55, 59.99], [-2.03, 4.6, 60.3], [-2.05, 4.61, 58.57], [-2.24, -1.82, 58.0], [-2.49, 6.26, 58.01], [-5.44, 5.92, 57.99], [-4.06, 6.94, 57.54], [-9.09, 0.54, 55.79], [-4.05, 6.94, 55.8], [-4.05, 6.94, 54.07], [-3.69, -3.09, 53.61], [-2.85, 8.15, 53.61], [-3.6, 5.29, 53.61], [-2.04, 4.61, 53.15], [-9.09, 0.54, 51.42], [-2.04, 4.61, 51.42], [-2.04, 4.61, 49.69], [-2.24, -1.83, 49.23], [-2.49, 6.26, 49.23], [-5.42, 5.92, 49.23], [-4.05, 6.94, 48.77], [-9.09, 0.54, 47.04], [-4.05, 6.94, 47.04], [-4.05, 6.94, 45.31], [-3.69, -3.09, 44.85], [-2.85, 8.15, 44.85], [-3.6, 5.29, 44.85], [-2.05, 4.61, 44.39], [-9.08, 0.56, 42.63], [-2.22, 4.58, 42.67], [-2.06, 4.6, 40.94], [-2.18, -1.83, 40.46], [-2.52, 6.23, 40.49], [-5.43, 5.98, 40.48], [-4.05, 6.95, 40.3], [-8.09, -4.68, 59.99], [-1.03, -0.63, 60.3], [-1.04, -0.62, 58.57], [-3.25, 3.41, 58.0], [-1.49, 1.03, 58.01], [-4.43, 0.69, 57.99], [-3.05, 1.71, 57.54], [-8.08, -4.69, 55.79], [-3.04, 1.71, 55.8], [-3.04, 1.71, 54.07], [-4.69, 2.14, 53.61], [-1.84, 2.92, 53.61], [-2.6, 0.06, 53.61], [-1.03, -0.62, 53.15], [-8.08, -4.69, 51.42], [-1.03, -0.62, 51.42], [-1.03, -0.62, 49.69], [-3.24, 3.4, 49.23], [-1.48, 1.03, 49.23], [-4.42, 0.69, 49.23], [-3.05, 1.71, 48.77], [-8.08, -4.69, 47.04], [-3.04, 1.71, 47.04], [-3.04, 1.71, 45.31], [-4.69, 2.14, 44.85], [-1.84, 2.92, 44.85], [-2.6, 0.06, 44.85], [-1.03, -0.63, 44.39], [-8.08, -4.68, 42.67], [-0.94, -0.76, 42.67], [-1.0, -0.63, 40.94], [-3.16, 3.37, 40.37], [-1.52, 1.02, 40.72], [-4.4, 0.75, 40.47], [-3.0, 1.69, 40.24], [-5.07, 4.04, 59.99], [-6.06, 1.11, 60.3], [-6.07, 1.13, 58.57], [-6.27, -5.31, 58.0], [-6.52, 2.77, 58.01], [-9.46, 2.44, 57.99], [-8.08, 3.45, 57.54], [-5.06, 4.03, 55.79], [-8.07, 3.45, 55.8], [-8.08, 3.45, 54.07], [-7.71, -6.58, 53.61], [-6.88, 4.66, 53.61], [-7.63, 1.8, 53.61], [-6.06, 1.12, 53.15], [-5.06, 4.03, 51.42], [-6.07, 1.13, 51.42], [-6.07, 1.13, 49.69], [-6.26, -5.31, 49.23], [-6.51, 2.77, 49.23], [-9.45, 2.43, 49.23], [-8.08, 3.45, 48.77], [-5.06, 4.03, 47.04], [-8.08, 3.45, 47.04], [-8.08, 3.45, 45.31], [-7.71, -6.58, 44.85], [-6.88, 4.66, 44.85], [-7.63, 1.8, 44.85], [-6.06, 1.12, 44.38], [-5.05, 4.03, 42.63], [-6.07, 1.12, 42.64], [-6.06, 1.13, 40.88], [-6.22, -5.33, 40.71], [-6.55, 2.77, 40.48], [-9.45, 2.53, 40.4], [-8.07, 3.5, 40.25]], "largest_force_eV_per_A": 0.077}, "run_times": ["structure search with the learned potential PET-MAD and D3 (252 atoms): 629 s on 16 vCPUs (AMD EPYC).", "r²SCAN+rVV10 potentials and edges of a bulk crystal in our DFT code, 2 runs (8 to 14 atoms): 6 to 7 s each on 16 vCPUs (AMD EPYC).", "HSE06 band edges of a bulk crystal in our DFT code, 2 runs (8 to 14 atoms): 10 to 11 s each on 16 vCPUs (AMD EPYC).", "r²SCAN+rVV10 relaxation of a slab in our DFT code, 5 runs (112 to 252 atoms): 115 to 3,055 s each on 16 vCPUs (Intel Xeon).", "r²SCAN+rVV10 single point of a slab in our DFT code, 5 runs (112 to 252 atoms): 88 to 644 s each on 16 vCPUs (Intel Xeon)."]}